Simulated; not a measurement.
{"series": "Thermal ALD from Co(EtCp)2 and Si2H6", "what_changes": "the film or its face", "about": "These values are gathered from the members' own records, and the series may have further members that aren't given here. A pair of members is compared in the methods that have both. The methods disagree on it if two put it in opposite orders, each by more than any stated margin, and it's otherwise too close to tell if one is within that margin. Signs are counted likewise. A percentage is null where the mean size is within the margin. Agreement between methods doesn't show that they're right.", "quantities": [{"quantity": "the lowest temperature at which the precursor by itself goes on depositing its metal, or a carbide, nitride, oxide or phosphide of it, in K", "methods_and_checks": ["Our own mean-field simulations of thermal ALD on one face of the film, every 25 °C from 50 to 650 °C, with rate constants from plane-wave DFT: rev-vdW-DF2's structures and vibrations, and each functional's single points. Doses are 10 Pa of the precursor for 2 s and 100 Pa of each co-reactant for 10 s. optB88-vdW is close kin to rev-vdW-DF2, and RPBE has no dispersion, which can give a molecule a false barrier to landing. The model has only the film's own surface and buries free carbon only where a quantity says so, so it can miss the decomposition that ends a real window. It assumes that by-products never return, so that an uphill cycle can run, that a dose of Si or B limits itself, and that just one layer of a compound film can react in a cycle, and mixes freely. It also assumes that H and a co-reactant's own species don't crowd the precursor's, though in DFT's layers they do. Many windows rest on that, so a note gives rev-vdW-DF2's value with shared crowding where it differs. Each cycle has its own list of steps, whose choice can change a carbon-bearing precursor's growth hundreds of times, and decide whether there is any. A full layer can jam, since a step's products need their whole size in it, which can give a false lack of growth. Growth can be very sensitive to those sizes: making one residue 7% smaller cut one cycle's a hundredfold, and giving fragments that differ only in H their own sizes, in place of one, moved some onsets by over 200 K, in several functionals alike. Growth counts as the film's where it's near its composition, the precursor doesn't go on depositing with its residues, and no one foreign solid stays favoured, with over one atom a nm² of its foreign elements on the face, through all the doses (in unlimited growth, the precursor's) of the last cycle, or of most of the last ones where they swing. One usually is after some dose, so a real film may be impure. Growth doesn't count as self-limited where a longer dose of the precursor, or of a co-reactant with Al or Zn, was found to raise the deposit steeply, to several layers. All four functionals put every checked deposition from a halide, a carbonyl or RuO4 too far uphill, by about half of its enthalpy's mean size, so a lack of growth, or etching, may be false even where they agree. This model missed our pass mark against published processes (70% of each outcome right, and temperatures within 50 K, better than guessing their median and 75% in order). So did an earlier version, whose cases guided its changes. It ran at its own doses, on flat faces, and is fitted to no case, but wasn't built blind to any. Growth counted, self-limited or not, at any temperature that the paper tried, unless one foreign solid stayed favoured. The figures are rev-vdW-DF2's. Its new cases are too few for a pass. Of 6 processes that grew the metal, it grew it in 3, but all of those are just old cases with one more dose. In 6 that grew an oxide or a nitride, it grew no metal, but nothing else either. For 7 precursors, its temperatures of decomposition were a mean 219 K from the published ones (42% of the absolute temperature; +162 K with its sign), or 120 K (23%; +40 K) if their carbon can become graphite, against 85 K for guessing their median. Many of the published ones are only upper bounds, and one is disputed. On the old cases, which are no test of the changes, it grew the metal in 19 of the 24 that did (RPBE in 4, and rev-vdW-DF2 in 2 if every adsorbate crowds every other), and wrongly in 3 of the 11 that didn't. It was off by 78 K (16%; +58 K) in 18 lowest reported temperatures of growth, against 47 K for guessing, and by 267 K (50%; +255 K) in 8 of decomposition, or 126 K (24%; +37 K) with graphite, against 86 K. Temperatures outside 50 to 650 °C count as those ends, and without graphite 9 of the 15 precursors didn't decompose below 650 °C. Most of the processes that grew the metal burn the ligands of Ru, Rh or Ir, and none confirms the model's growth from a chloride, or of a silicide or an aluminide. The model also missed our pass mark on published processes for Co, Cu, Ni, Pt, W and four nitrides, with no silicide or aluminide among them. They were listed beforehand, but the model was then changed after runs on closely related cycles, and a few weren't calculated. In rev-vdW-DF2 it grew the metal in 13 of 15 that did (7 if every adsorbate crowds every other, and 4 in RPBE), though two of those were only a Cu precursor's own decomposition. The count stayed at 13 until more of nitrogen's steps were added, which made it 14, but that came after these results had been seen, so the gain is no test. It grew the metal in just 2 of 12 more that had been set aside as poorer tests. It grew a conducting nitride in 2 of 10 that did, and only from 450 °C. Of 28 that gave an oxide, another nitride or nothing, it wrongly grew the conductor in 11 (4 with that crowding), and nothing in 14. With O₂ or O₃ as the only co-reactant, all 12 processes of Co, Cu, Ni and W really gave oxides, but it gave the metal in 7. It was off by a mean 122 K (23% of the absolute temperature; +89 K with its sign) in 11 lowest reported temperatures of growth, most of all on the nitrides, against 79 K for guessing their median. In 11 temperatures of decomposition, many only bounds and none on Cu or Ni, it was off by 264 K (51%; +264 K), or 135 K (26%; +84 K) with graphite, against 66 K. Those figures count as 650 °C the 2 that didn't grow below that, and the 7 that didn't decompose (1 with graphite)."], "members": [{"member": "CoSi₂(110)", "note": "No temperature can be given in rev-vdW-DF2, r²SCAN+rVV10 and RPBE. Any metal from the precursor by itself grows at this compound face's rates, though it would soon cover the face, so such growth may be false. The precursor's carbon has no sink in the model's main runs, so any that stays shuts the face, and limits the growth by assumption. A lack of deposition by the precursor alone, or a window's upper end, is therefore no sign that it's stable. In the other limit, if its carbon can also become graphite with no barrier, which may be too easy, the precursor alone first goes on depositing at 400 °C in rev-vdW-DF2. Only bare C atoms and chains become graphite, so any other fragments can jam the face, and delay that by over 100 K.", "optB88-vdW": 798.0}, {"member": "CoSi₂(111)", "note": "No temperature can be given in RPBE. With shared crowding, 698 K. Any metal from the precursor by itself grows at this compound face's rates, though it would soon cover the face, so such growth may be false. The precursor's carbon has no sink in the model's main runs, so any that stays shuts the face, and limits the growth by assumption. A lack of deposition by the precursor alone, or a window's upper end, is therefore no sign that it's stable. In the other limit, if its carbon can also become graphite with no barrier, which may be too easy, the precursor alone first goes on depositing at 350 °C in rev-vdW-DF2. Only bare C atoms and chains become graphite, so any other fragments can jam the face, and delay that by over 100 K.", "rev-vdW-DF2": 723.0, "r²SCAN+rVV10": 873.0, "optB88-vdW": 648.0}]}, {"quantity": "the lowest temperature at which one dose of the precursor by itself leaves a C atom a nm² in broken ligands, in K", "methods_and_checks": ["Our own mean-field simulations of thermal ALD on one face of the film, every 25 °C from 50 to 650 °C, with rate constants from plane-wave DFT: rev-vdW-DF2's structures and vibrations, and each functional's single points. Doses are 10 Pa of the precursor for 2 s and 100 Pa of each co-reactant for 10 s. optB88-vdW is close kin to rev-vdW-DF2, and RPBE has no dispersion, which can give a molecule a false barrier to landing. The model has only the film's own surface and buries free carbon only where a quantity says so, so it can miss the decomposition that ends a real window. It assumes that by-products never return, so that an uphill cycle can run, that a dose of Si or B limits itself, and that just one layer of a compound film can react in a cycle, and mixes freely. It also assumes that H and a co-reactant's own species don't crowd the precursor's, though in DFT's layers they do. Many windows rest on that, so a note gives rev-vdW-DF2's value with shared crowding where it differs. Each cycle has its own list of steps, whose choice can change a carbon-bearing precursor's growth hundreds of times, and decide whether there is any. A full layer can jam, since a step's products need their whole size in it, which can give a false lack of growth. Growth can be very sensitive to those sizes: making one residue 7% smaller cut one cycle's a hundredfold, and giving fragments that differ only in H their own sizes, in place of one, moved some onsets by over 200 K, in several functionals alike. Growth counts as the film's where it's near its composition, the precursor doesn't go on depositing with its residues, and no one foreign solid stays favoured, with over one atom a nm² of its foreign elements on the face, through all the doses (in unlimited growth, the precursor's) of the last cycle, or of most of the last ones where they swing. One usually is after some dose, so a real film may be impure. Growth doesn't count as self-limited where a longer dose of the precursor, or of a co-reactant with Al or Zn, was found to raise the deposit steeply, to several layers. All four functionals put every checked deposition from a halide, a carbonyl or RuO4 too far uphill, by about half of its enthalpy's mean size, so a lack of growth, or etching, may be false even where they agree. This model missed our pass mark against published processes (70% of each outcome right, and temperatures within 50 K, better than guessing their median and 75% in order). So did an earlier version, whose cases guided its changes. It ran at its own doses, on flat faces, and is fitted to no case, but wasn't built blind to any. Growth counted, self-limited or not, at any temperature that the paper tried, unless one foreign solid stayed favoured. The figures are rev-vdW-DF2's. Its new cases are too few for a pass. Of 6 processes that grew the metal, it grew it in 3, but all of those are just old cases with one more dose. In 6 that grew an oxide or a nitride, it grew no metal, but nothing else either. For 7 precursors, its temperatures of decomposition were a mean 219 K from the published ones (42% of the absolute temperature; +162 K with its sign), or 120 K (23%; +40 K) if their carbon can become graphite, against 85 K for guessing their median. Many of the published ones are only upper bounds, and one is disputed. On the old cases, which are no test of the changes, it grew the metal in 19 of the 24 that did (RPBE in 4, and rev-vdW-DF2 in 2 if every adsorbate crowds every other), and wrongly in 3 of the 11 that didn't. It was off by 78 K (16%; +58 K) in 18 lowest reported temperatures of growth, against 47 K for guessing, and by 267 K (50%; +255 K) in 8 of decomposition, or 126 K (24%; +37 K) with graphite, against 86 K. Temperatures outside 50 to 650 °C count as those ends, and without graphite 9 of the 15 precursors didn't decompose below 650 °C. Most of the processes that grew the metal burn the ligands of Ru, Rh or Ir, and none confirms the model's growth from a chloride, or of a silicide or an aluminide. The model also missed our pass mark on published processes for Co, Cu, Ni, Pt, W and four nitrides, with no silicide or aluminide among them. They were listed beforehand, but the model was then changed after runs on closely related cycles, and a few weren't calculated. In rev-vdW-DF2 it grew the metal in 13 of 15 that did (7 if every adsorbate crowds every other, and 4 in RPBE), though two of those were only a Cu precursor's own decomposition. The count stayed at 13 until more of nitrogen's steps were added, which made it 14, but that came after these results had been seen, so the gain is no test. It grew the metal in just 2 of 12 more that had been set aside as poorer tests. It grew a conducting nitride in 2 of 10 that did, and only from 450 °C. Of 28 that gave an oxide, another nitride or nothing, it wrongly grew the conductor in 11 (4 with that crowding), and nothing in 14. With O₂ or O₃ as the only co-reactant, all 12 processes of Co, Cu, Ni and W really gave oxides, but it gave the metal in 7. It was off by a mean 122 K (23% of the absolute temperature; +89 K with its sign) in 11 lowest reported temperatures of growth, most of all on the nitrides, against 79 K for guessing their median. In 11 temperatures of decomposition, many only bounds and none on Cu or Ni, it was off by 264 K (51%; +264 K), or 135 K (26%; +84 K) with graphite, against 66 K. Those figures count as 650 °C the 2 that didn't grow below that, and the 7 that didn't decompose (1 with graphite)."], "members": [{"member": "CoSi₂(110)", "note": "None up to 923 K in RPBE. Perhaps lower in rev-vdW-DF2, r²SCAN+rVV10 and optB88-vdW. Any metal from the precursor by itself grows at this compound face's rates, though it would soon cover the face, so such growth may be false. The precursor's carbon has no sink in the model's main runs, so any that stays shuts the face, and limits the growth by assumption. A lack of deposition by the precursor alone, or a window's upper end, is therefore no sign that it's stable. In the other limit, if its carbon can also become graphite with no barrier, which may be too easy, the precursor alone first goes on depositing at 400 °C in rev-vdW-DF2. Only bare C atoms and chains become graphite, so any other fragments can jam the face, and delay that by over 100 K.", "rev-vdW-DF2": 323.0, "r²SCAN+rVV10": 323.0, "optB88-vdW": 323.0}, {"member": "CoSi₂(111)", "note": "None up to 923 K in RPBE. Any metal from the precursor by itself grows at this compound face's rates, though it would soon cover the face, so such growth may be false. The precursor's carbon has no sink in the model's main runs, so any that stays shuts the face, and limits the growth by assumption. A lack of deposition by the precursor alone, or a window's upper end, is therefore no sign that it's stable. In the other limit, if its carbon can also become graphite with no barrier, which may be too easy, the precursor alone first goes on depositing at 350 °C in rev-vdW-DF2. Only bare C atoms and chains become graphite, so any other fragments can jam the face, and delay that by over 100 K.", "rev-vdW-DF2": 398.0, "r²SCAN+rVV10": 423.0, "optB88-vdW": 423.0}], "agreement": {"margin": 25.0, "all methods": {"on_each_member's_sign": {"agree": 2, "disagree": 0}, "on_each_pair's_order": {"agree": 1, "disagree": 0}}, "r²SCAN+rVV10 against rev-vdW-DF2": {"on_each_member's_sign": {"agree": 2, "disagree": 0}, "on_each_pair's_order": {"agree": 1, "disagree": 0}, "mean_difference": 12.5, "mean_absolute_difference_as_percent_of_the_mean_size": 3.5, "mean_absolute_difference_in_changes_between_members_as_percent_of_their_mean_size": 33.3}, "optB88-vdW against rev-vdW-DF2": {"on_each_member's_sign": {"agree": 2, "disagree": 0}, "on_each_pair's_order": {"agree": 1, "disagree": 0}, "mean_difference": 12.5, "mean_absolute_difference_as_percent_of_the_mean_size": 3.5, "mean_absolute_difference_in_changes_between_members_as_percent_of_their_mean_size": 33.3}}}, {"quantity": "the lowest temperature at which the precursor by itself goes on depositing if its carbon can also become graphite with no barrier, in K", "methods_and_checks": ["Our own mean-field simulations of thermal ALD on one face of the film, every 25 °C from 50 to 650 °C, with rate constants from plane-wave DFT: rev-vdW-DF2's structures and vibrations, and each functional's single points. Doses are 10 Pa of the precursor for 2 s and 100 Pa of each co-reactant for 10 s. optB88-vdW is close kin to rev-vdW-DF2, and RPBE has no dispersion, which can give a molecule a false barrier to landing. The model has only the film's own surface and buries free carbon only where a quantity says so, so it can miss the decomposition that ends a real window. It assumes that by-products never return, so that an uphill cycle can run, that a dose of Si or B limits itself, and that just one layer of a compound film can react in a cycle, and mixes freely. It also assumes that H and a co-reactant's own species don't crowd the precursor's, though in DFT's layers they do. Many windows rest on that, so a note gives rev-vdW-DF2's value with shared crowding where it differs. Each cycle has its own list of steps, whose choice can change a carbon-bearing precursor's growth hundreds of times, and decide whether there is any. A full layer can jam, since a step's products need their whole size in it, which can give a false lack of growth. Growth can be very sensitive to those sizes: making one residue 7% smaller cut one cycle's a hundredfold, and giving fragments that differ only in H their own sizes, in place of one, moved some onsets by over 200 K, in several functionals alike. Growth counts as the film's where it's near its composition, the precursor doesn't go on depositing with its residues, and no one foreign solid stays favoured, with over one atom a nm² of its foreign elements on the face, through all the doses (in unlimited growth, the precursor's) of the last cycle, or of most of the last ones where they swing. One usually is after some dose, so a real film may be impure. Growth doesn't count as self-limited where a longer dose of the precursor, or of a co-reactant with Al or Zn, was found to raise the deposit steeply, to several layers. All four functionals put every checked deposition from a halide, a carbonyl or RuO4 too far uphill, by about half of its enthalpy's mean size, so a lack of growth, or etching, may be false even where they agree. This model missed our pass mark against published processes (70% of each outcome right, and temperatures within 50 K, better than guessing their median and 75% in order). So did an earlier version, whose cases guided its changes. It ran at its own doses, on flat faces, and is fitted to no case, but wasn't built blind to any. Growth counted, self-limited or not, at any temperature that the paper tried, unless one foreign solid stayed favoured. The figures are rev-vdW-DF2's. Its new cases are too few for a pass. Of 6 processes that grew the metal, it grew it in 3, but all of those are just old cases with one more dose. In 6 that grew an oxide or a nitride, it grew no metal, but nothing else either. For 7 precursors, its temperatures of decomposition were a mean 219 K from the published ones (42% of the absolute temperature; +162 K with its sign), or 120 K (23%; +40 K) if their carbon can become graphite, against 85 K for guessing their median. Many of the published ones are only upper bounds, and one is disputed. On the old cases, which are no test of the changes, it grew the metal in 19 of the 24 that did (RPBE in 4, and rev-vdW-DF2 in 2 if every adsorbate crowds every other), and wrongly in 3 of the 11 that didn't. It was off by 78 K (16%; +58 K) in 18 lowest reported temperatures of growth, against 47 K for guessing, and by 267 K (50%; +255 K) in 8 of decomposition, or 126 K (24%; +37 K) with graphite, against 86 K. Temperatures outside 50 to 650 °C count as those ends, and without graphite 9 of the 15 precursors didn't decompose below 650 °C. Most of the processes that grew the metal burn the ligands of Ru, Rh or Ir, and none confirms the model's growth from a chloride, or of a silicide or an aluminide. The model also missed our pass mark on published processes for Co, Cu, Ni, Pt, W and four nitrides, with no silicide or aluminide among them. They were listed beforehand, but the model was then changed after runs on closely related cycles, and a few weren't calculated. In rev-vdW-DF2 it grew the metal in 13 of 15 that did (7 if every adsorbate crowds every other, and 4 in RPBE), though two of those were only a Cu precursor's own decomposition. The count stayed at 13 until more of nitrogen's steps were added, which made it 14, but that came after these results had been seen, so the gain is no test. It grew the metal in just 2 of 12 more that had been set aside as poorer tests. It grew a conducting nitride in 2 of 10 that did, and only from 450 °C. Of 28 that gave an oxide, another nitride or nothing, it wrongly grew the conductor in 11 (4 with that crowding), and nothing in 14. With O₂ or O₃ as the only co-reactant, all 12 processes of Co, Cu, Ni and W really gave oxides, but it gave the metal in 7. It was off by a mean 122 K (23% of the absolute temperature; +89 K with its sign) in 11 lowest reported temperatures of growth, most of all on the nitrides, against 79 K for guessing their median. In 11 temperatures of decomposition, many only bounds and none on Cu or Ni, it was off by 264 K (51%; +264 K), or 135 K (26%; +84 K) with graphite, against 66 K. Those figures count as 650 °C the 2 that didn't grow below that, and the 7 that didn't decompose (1 with graphite)."], "members": [{"member": "CoSi₂(110)", "note": "No temperature can be given in RPBE. With shared crowding, none. Any metal from the precursor by itself grows at this compound face's rates, though it would soon cover the face, so such growth may be false. The precursor's carbon has no sink in the model's main runs, so any that stays shuts the face, and limits the growth by assumption. A lack of deposition by the precursor alone, or a window's upper end, is therefore no sign that it's stable. In the other limit, if its carbon can also become graphite with no barrier, which may be too easy, the precursor alone first goes on depositing at 400 °C in rev-vdW-DF2. Only bare C atoms and chains become graphite, so any other fragments can jam the face, and delay that by over 100 K.", "rev-vdW-DF2": 673.0, "r²SCAN+rVV10": 648.0, "optB88-vdW": 698.0}, {"member": "CoSi₂(111)", "note": "No temperature can be given in RPBE. With shared crowding, none. Any metal from the precursor by itself grows at this compound face's rates, though it would soon cover the face, so such growth may be false. The precursor's carbon has no sink in the model's main runs, so any that stays shuts the face, and limits the growth by assumption. A lack of deposition by the precursor alone, or a window's upper end, is therefore no sign that it's stable. In the other limit, if its carbon can also become graphite with no barrier, which may be too easy, the precursor alone first goes on depositing at 350 °C in rev-vdW-DF2. Only bare C atoms and chains become graphite, so any other fragments can jam the face, and delay that by over 100 K.", "rev-vdW-DF2": 623.0, "r²SCAN+rVV10": 623.0, "optB88-vdW": 573.0}], "agreement": {"margin": 25.0, "all methods": {"on_each_member's_sign": {"agree": 2, "disagree": 0}, "on_each_pair's_order": {"agree": 0, "disagree": 0, "too_close_to_tell": 1}}, "r²SCAN+rVV10 against rev-vdW-DF2": {"on_each_member's_sign": {"agree": 2, "disagree": 0}, "on_each_pair's_order": {"agree": 0, "disagree": 0, "too_close_to_tell": 1}, "mean_difference": -12.5, "mean_absolute_difference_as_percent_of_the_mean_size": 1.9, "mean_absolute_difference_in_changes_between_members_as_percent_of_their_mean_size": 50.0}, "optB88-vdW against rev-vdW-DF2": {"on_each_member's_sign": {"agree": 2, "disagree": 0}, "on_each_pair's_order": {"agree": 1, "disagree": 0}, "mean_difference": -12.5, "mean_absolute_difference_as_percent_of_the_mean_size": 5.8, "mean_absolute_difference_in_changes_between_members_as_percent_of_their_mean_size": 150.0}}}, {"quantity": "the width of the film's window of self-limited growth up to 400 °C, in K (25 for each temperature in it)", "methods_and_checks": ["Our own mean-field simulations of thermal ALD on one face of the film, every 25 °C from 50 to 650 °C, with rate constants from plane-wave DFT: rev-vdW-DF2's structures and vibrations, and each functional's single points. Doses are 10 Pa of the precursor for 2 s and 100 Pa of each co-reactant for 10 s. optB88-vdW is close kin to rev-vdW-DF2, and RPBE has no dispersion, which can give a molecule a false barrier to landing. The model has only the film's own surface and buries free carbon only where a quantity says so, so it can miss the decomposition that ends a real window. It assumes that by-products never return, so that an uphill cycle can run, that a dose of Si or B limits itself, and that just one layer of a compound film can react in a cycle, and mixes freely. It also assumes that H and a co-reactant's own species don't crowd the precursor's, though in DFT's layers they do. Many windows rest on that, so a note gives rev-vdW-DF2's value with shared crowding where it differs. Each cycle has its own list of steps, whose choice can change a carbon-bearing precursor's growth hundreds of times, and decide whether there is any. A full layer can jam, since a step's products need their whole size in it, which can give a false lack of growth. Growth can be very sensitive to those sizes: making one residue 7% smaller cut one cycle's a hundredfold, and giving fragments that differ only in H their own sizes, in place of one, moved some onsets by over 200 K, in several functionals alike. Growth counts as the film's where it's near its composition, the precursor doesn't go on depositing with its residues, and no one foreign solid stays favoured, with over one atom a nm² of its foreign elements on the face, through all the doses (in unlimited growth, the precursor's) of the last cycle, or of most of the last ones where they swing. One usually is after some dose, so a real film may be impure. Growth doesn't count as self-limited where a longer dose of the precursor, or of a co-reactant with Al or Zn, was found to raise the deposit steeply, to several layers. All four functionals put every checked deposition from a halide, a carbonyl or RuO4 too far uphill, by about half of its enthalpy's mean size, so a lack of growth, or etching, may be false even where they agree. This model missed our pass mark against published processes (70% of each outcome right, and temperatures within 50 K, better than guessing their median and 75% in order). So did an earlier version, whose cases guided its changes. It ran at its own doses, on flat faces, and is fitted to no case, but wasn't built blind to any. Growth counted, self-limited or not, at any temperature that the paper tried, unless one foreign solid stayed favoured. The figures are rev-vdW-DF2's. Its new cases are too few for a pass. Of 6 processes that grew the metal, it grew it in 3, but all of those are just old cases with one more dose. In 6 that grew an oxide or a nitride, it grew no metal, but nothing else either. For 7 precursors, its temperatures of decomposition were a mean 219 K from the published ones (42% of the absolute temperature; +162 K with its sign), or 120 K (23%; +40 K) if their carbon can become graphite, against 85 K for guessing their median. Many of the published ones are only upper bounds, and one is disputed. On the old cases, which are no test of the changes, it grew the metal in 19 of the 24 that did (RPBE in 4, and rev-vdW-DF2 in 2 if every adsorbate crowds every other), and wrongly in 3 of the 11 that didn't. It was off by 78 K (16%; +58 K) in 18 lowest reported temperatures of growth, against 47 K for guessing, and by 267 K (50%; +255 K) in 8 of decomposition, or 126 K (24%; +37 K) with graphite, against 86 K. Temperatures outside 50 to 650 °C count as those ends, and without graphite 9 of the 15 precursors didn't decompose below 650 °C. Most of the processes that grew the metal burn the ligands of Ru, Rh or Ir, and none confirms the model's growth from a chloride, or of a silicide or an aluminide. The model also missed our pass mark on published processes for Co, Cu, Ni, Pt, W and four nitrides, with no silicide or aluminide among them. They were listed beforehand, but the model was then changed after runs on closely related cycles, and a few weren't calculated. In rev-vdW-DF2 it grew the metal in 13 of 15 that did (7 if every adsorbate crowds every other, and 4 in RPBE), though two of those were only a Cu precursor's own decomposition. The count stayed at 13 until more of nitrogen's steps were added, which made it 14, but that came after these results had been seen, so the gain is no test. It grew the metal in just 2 of 12 more that had been set aside as poorer tests. It grew a conducting nitride in 2 of 10 that did, and only from 450 °C. Of 28 that gave an oxide, another nitride or nothing, it wrongly grew the conductor in 11 (4 with that crowding), and nothing in 14. With O₂ or O₃ as the only co-reactant, all 12 processes of Co, Cu, Ni and W really gave oxides, but it gave the metal in 7. It was off by a mean 122 K (23% of the absolute temperature; +89 K with its sign) in 11 lowest reported temperatures of growth, most of all on the nitrides, against 79 K for guessing their median. In 11 temperatures of decomposition, many only bounds and none on Cu or Ni, it was off by 264 K (51%; +264 K), or 135 K (26%; +84 K) with graphite, against 66 K. Those figures count as 650 °C the 2 that didn't grow below that, and the 7 that didn't decompose (1 with graphite)."], "members": [{"member": "CoSi₂(110)", "note": "Any metal from the precursor by itself grows at this compound face's rates, though it would soon cover the face, so such growth may be false. The precursor's carbon has no sink in the model's main runs, so any that stays shuts the face, and limits the growth by assumption. A lack of deposition by the precursor alone, or a window's upper end, is therefore no sign that it's stable. In the other limit, if its carbon can also become graphite with no barrier, which may be too easy, the precursor alone first goes on depositing at 400 °C in rev-vdW-DF2. Only bare C atoms and chains become graphite, so any other fragments can jam the face, and delay that by over 100 K.", "rev-vdW-DF2": 0.0, "r²SCAN+rVV10": 0.0, "optB88-vdW": 0.0, "RPBE": 0.0}, {"member": "CoSi₂(111)", "note": "Any metal from the precursor by itself grows at this compound face's rates, though it would soon cover the face, so such growth may be false. The precursor's carbon has no sink in the model's main runs, so any that stays shuts the face, and limits the growth by assumption. A lack of deposition by the precursor alone, or a window's upper end, is therefore no sign that it's stable. In the other limit, if its carbon can also become graphite with no barrier, which may be too easy, the precursor alone first goes on depositing at 350 °C in rev-vdW-DF2. Only bare C atoms and chains become graphite, so any other fragments can jam the face, and delay that by over 100 K.", "rev-vdW-DF2": 0.0, "r²SCAN+rVV10": 0.0, "optB88-vdW": 0.0, "RPBE": 0.0}], "agreement": {"margin": 25.0, "all methods but RPBE": {"on_each_member's_sign": {"agree": 0, "disagree": 0, "too_close_to_tell": 2}, "on_each_pair's_order": {"agree": 0, "disagree": 0, "too_close_to_tell": 1}}, "all methods": {"on_each_member's_sign": {"agree": 0, "disagree": 0, "too_close_to_tell": 2}, "on_each_pair's_order": {"agree": 0, "disagree": 0, "too_close_to_tell": 1}}, "r²SCAN+rVV10 against rev-vdW-DF2": {"on_each_member's_sign": {"agree": 0, "disagree": 0, "too_close_to_tell": 2}, "on_each_pair's_order": {"agree": 0, "disagree": 0, "too_close_to_tell": 1}, "mean_difference": 0.0, "mean_absolute_difference_as_percent_of_the_mean_size": null, "mean_absolute_difference_in_changes_between_members_as_percent_of_their_mean_size": null}, "optB88-vdW against rev-vdW-DF2": {"on_each_member's_sign": {"agree": 0, "disagree": 0, "too_close_to_tell": 2}, "on_each_pair's_order": {"agree": 0, "disagree": 0, "too_close_to_tell": 1}, "mean_difference": 0.0, "mean_absolute_difference_as_percent_of_the_mean_size": null, "mean_absolute_difference_in_changes_between_members_as_percent_of_their_mean_size": null}, "RPBE against rev-vdW-DF2": {"on_each_member's_sign": {"agree": 0, "disagree": 0, "too_close_to_tell": 2}, "on_each_pair's_order": {"agree": 0, "disagree": 0, "too_close_to_tell": 1}, "mean_difference": 0.0, "mean_absolute_difference_as_percent_of_the_mean_size": null, "mean_absolute_difference_in_changes_between_members_as_percent_of_their_mean_size": null}}}]}